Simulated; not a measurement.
{"formula": "LaPt2Au3", "space_group": "Imm2", "property": "plasma frequency and Fermi velocity", "method": {"name": "r²SCAN", "program": "The DFT code and BoltzTraP2 26.3.1", "known_error": "In our tests on 28 metals, its plasma frequencies missed the measured ones by 13% in the median and were mostly too high, most of all in the magnets Fe and FeSn, at 1.7 and 2.6 times the measured."}, "notes": ["BoltzTraP2 interpolated the bands from 729 irreducible k-points. The sums over the Fermi surface are at 300 K, without spin–orbit coupling. The plasma frequency is Drude's, unscreened. All electrons are taken to have one mean free path λ, which isn't calculated. Correlations that make electrons heavier are left out."], "structure": {"cell": {"a": 5.465, "b": 5.537, "c": 7.702}, "sites": [["La", "2a", 0, 0, 0], ["Pt", "4d", 0, 0.2493, 0.3681], ["Au", "2b", 0, 0.5, 0.7447], ["Au", "4c", 0.2486, 0, 0.6168]], "relaxed_in": "r²SCAN", "starting_structure": "a guess, made by putting other elements into another crystal's structure, and relaxing or resizing it with learned potentials"}, "values": {"plasma_frequency_eV": 2.39, "rms_fermi_velocity_1e5_m_per_s": 4.87, "resistivity_times_mean_free_path_1e-16_ohm_m2": 45.3, "lowest_plasma_frequency_eV": 2.18, "highest_plasma_frequency_eV": 2.54, "resistivity_times_mean_free_path_along_best_axis_1e-16_ohm_m2": 40.8, "resistivity_times_mean_free_path_along_worst_axis_1e-16_ohm_m2": 52.1}, "ground_state": {"method": "r²SCAN", "program": "dft", "energy_above_hull_meV_per_atom": 0, "magnetic_order": "none"}, "notes_on_the_results": {"notes": ["The plasma frequency is 2.54 eV along a, 2.43 along c and 2.18 along b, with a root mean square of 2.39. On their own k-mesh, these sums have 0.18 states per eV and atom at the Fermi level.", "The resistivity times λ is 40.8 × 10⁻¹⁶ Ω m² along a, 44.4 along c and 52.1 along b, with a harmonic mean of 45.3."]}, "run_times": {"this_property": ["r²SCAN single point with band energies (6 atoms, 7×7×7 k-mesh, bands at 110 k-points): 19 s on 4 vCPUs (AMD EPYC).", "r²SCAN single point with band energies, 4 runs (6 atoms, 7×7×7 k-mesh): from 13 s (bands at 320 k-points) to 22 s (bands at 729 k-points) on 16 vCPUs (AMD EPYC), summing to 66 s.", "BoltzTraP2, band interpolation and Boltzmann transport, 3 runs (6 atoms, 6 bands): from 6 s (280 irreducible k-points) to 10 s (729 irreducible k-points) on 4 vCPUs (AMD EPYC), summing to 23 s.", "Together these used 20 vCPU-minutes."]}}